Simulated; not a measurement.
{"material": "amorphous Si₇₉La₂₁ oxynitride with 18% N", "family": "silicate, aluminate and oxynitride glasses", "design": {"Al": 0, "Mg": 0, "Sr": 0, "La": 21, "Y": 0, "Sc": 0, "Ta": 0, "Ti": 0, "nitrogen": 18}, "nominal_atomic_percent": {"Si": 28.85, "La": 7.67, "O": 52.06, "N": 11.43}, "method": "One small cell of this glass, which a learned potential quenched from the melt. r²SCAN in the DFT code relaxed the atoms without spin, in a cell whose volume the potential had set, and HSE06 was run on the result. A gap lies between a cell's highest filled and lowest empty levels at Γ, so tail and defect states count. The formation energy is from the elements' crystals and O₂ and N₂ molecules, with no correction. The quench is many orders of magnitude faster than any real melt's, and the glass has no hydrogen or pores, so a deposited film may be denser or lighter. This composition may crystallise, unmix or lose nitrogen when it is really melted.", "check_against_measurements": "None of these values has been checked against measurements.", "atoms_in_the_cell": {"La": 6, "N": 10, "O": 42, "Si": 24}, "shows_crystalline_order": false, "formation_energy_ev_per_atom": -2.655, "r2scan_gap_ev": 3.264, "hse06_gap_ev": 4.562, "relaxation": {"converged": true, "steps": 8, "energy_change_ev": -0.145, "largest_force_left_ev_per_angstrom": 0.025}, "structure_from_the_learned_potential": {"cubic_cell_side_angstrom": 10.507, "positions_angstrom": {"La": [[7.925, 10.047, 1.352], [5.971, 2.973, 9.314], [6.274, 5.802, 6.737], [9.623, 4.845, 8.627], [4.245, 8.27, 2.804], [1.543, 0.665, 7.73]], "N": [[0.226, 0.002, 10.356], [1.138, 0.065, 5.262], [4.276, 4.305, 7.631], [4.182, 4.28, 10.397], [10.044, 8.361, 1.491], [8.861, 5.963, 0.308], [10.462, 2.616, 9.389], [7.296, 3.706, 0.677], [8.094, 0.859, 9.67], [1.876, 3.058, 6.498]], "O": [[6.576, 5.849, 2.064], [1.778, 3.523, 0.927], [4.032, 1.519, 6.818], [2.342, 1.978, 3.689], [8.487, 6.805, 7.267], [6.106, 0.916, 5.148], [9.02, 3.801, 2.882], [1.051, 5.802, 6.853], [10.09, 6.222, 3.354], [1.163, 10.359, 2.472], [5.725, 6.976, 4.338], [2.142, 8.573, 0.697], [8.004, 9.448, 7.485], [7.391, 4.231, 7.984], [5.217, 7.793, 8.268], [3.385, 10.044, 3.732], [3.557, 7.101, 6.5], [7.851, 5.506, 4.468], [1.827, 4.389, 9.026], [6.11, 10.036, 2.796], [6.122, 0.617, 7.894], [10.185, 4.281, 5.193], [0.733, 6.72, 10.094], [6.405, 6.294, 9.975], [10.405, 8.756, 6.882], [9.839, 8.766, 4.24], [9.368, 8.215, 9.312], [3.174, 6.551, 9.3], [4.846, 1.894, 2.988], [4.833, 9.446, 6.323], [2.221, 5.305, 4.87], [1.566, 7.854, 5.058], [4.253, 3.379, 5.077], [2.616, 1.873, 9.372], [2.675, 6.086, 1.33], [3.619, 4.132, 2.677], [7.955, 7.746, 2.965], [2.832, 9.274, 8.013], [7.381, 1.747, 2.847], [4.834, 8.113, 0.61], [9.23, 1.77, 1.25], [6.738, 9.135, 9.786]], "Si": [[7.311, 5.432, 0.635], [3.121, 4.466, 1.189], [2.14, 6.603, 5.873], [2.255, 7.043, 0.064], [5.264, 0.491, 6.478], [9.328, 4.913, 3.978], [7.318, 10.283, 8.689], [5.723, 7.786, 9.844], [9.601, 7.737, 3.038], [1.998, 0.366, 3.824], [9.694, 1.324, 10.187], [9.796, 7.298, 0.101], [9.081, 8.232, 7.7], [1.561, 2.977, 9.888], [4.003, 8.454, 7.346], [3.709, 2.85, 3.628], [8.167, 2.867, 1.865], [6.059, 0.99, 3.504], [0.483, 9.058, 5.363], [6.97, 6.514, 3.465], [3.558, 3.141, 6.558], [1.193, 4.394, 5.828], [3.411, 4.89, 9.012], [0.845, 9.585, 1.075]]}}, "structure_relaxed_by_dft": {"cubic_cell_side_angstrom": 10.507, "positions_angstrom": {"La": [[7.978, 10.063, 1.36], [5.892, 2.936, 9.316], [6.312, 5.796, 6.802], [9.62, 4.801, 8.655], [4.236, 8.267, 2.814], [1.545, 0.664, 7.767]], "N": [[0.203, 0.004, 10.371], [1.163, 0.066, 5.263], [4.28, 4.324, 7.65], [4.182, 4.299, 10.404], [10.06, 8.35, 1.483], [8.858, 5.958, 0.314], [10.467, 2.62, 9.406], [7.299, 3.722, 0.653], [8.105, 0.856, 9.659], [1.88, 3.066, 6.502]], "O": [[6.55, 5.859, 2.058], [1.804, 3.502, 0.93], [4.075, 1.568, 6.854], [2.352, 1.981, 3.684], [8.506, 6.779, 7.259], [6.084, 0.913, 5.137], [9.012, 3.798, 2.86], [1.027, 5.804, 6.838], [10.103, 6.206, 3.357], [1.162, 10.359, 2.471], [5.733, 6.972, 4.344], [2.138, 8.575, 0.698], [8.006, 9.416, 7.487], [7.38, 4.225, 7.981], [5.224, 7.813, 8.266], [3.387, 10.039, 3.717], [3.525, 7.129, 6.503], [7.861, 5.483, 4.458], [1.822, 4.396, 9.042], [6.115, 10.03, 2.789], [6.141, 0.601, 7.882], [10.2, 4.263, 5.179], [0.731, 6.705, 10.097], [6.42, 6.315, 9.961], [10.395, 8.759, 6.855], [9.852, 8.774, 4.206], [9.376, 8.193, 9.295], [3.159, 6.561, 9.291], [4.842, 1.893, 2.978], [4.761, 9.479, 6.336], [2.243, 5.321, 4.878], [1.55, 7.857, 5.038], [4.258, 3.38, 5.076], [2.622, 1.877, 9.373], [2.67, 6.094, 1.33], [3.645, 4.144, 2.681], [7.961, 7.72, 2.968], [2.823, 9.251, 8.094], [7.359, 1.731, 2.808], [4.828, 8.112, 0.601], [9.214, 1.762, 1.245], [6.752, 9.144, 9.803]], "Si": [[7.295, 5.445, 0.634], [3.12, 4.471, 1.198], [2.113, 6.617, 5.872], [2.252, 7.047, 0.061], [5.258, 0.501, 6.48], [9.34, 4.898, 3.964], [7.33, 10.271, 8.681], [5.726, 7.8, 9.849], [9.604, 7.714, 3.024], [2.004, 0.372, 3.821], [9.696, 1.334, 10.186], [9.798, 7.29, 0.094], [9.09, 8.212, 7.688], [1.575, 2.981, 9.887], [3.973, 8.467, 7.371], [3.714, 2.853, 3.628], [8.152, 2.87, 1.84], [6.043, 0.98, 3.492], [0.484, 9.076, 5.344], [6.97, 6.499, 3.475], [3.563, 3.172, 6.563], [1.208, 4.4, 5.823], [3.403, 4.905, 9.024], [0.846, 9.594, 1.076]]}}, "run_times": ["a learned potential's quench at 7 K/ps in LAMMPS, 4 melts to a run, 4 runs (397 to 400 atoms): 2,753 to 5,199 s each on 4 vCPUs (AMD EPYC, Intel Xeon).", "a learned potential's quench of 6 small cells in LAMMPS (82 atoms): 166 s on 4 vCPUs (Intel Xeon).", "r²SCAN relaxation, 6 runs (80 to 82 atoms): 24 to 63 s each on 16 vCPUs (AMD EPYC, Intel Xeon).", "r²SCAN single point, 6 runs (80 to 82 atoms): 7 to 21 s each on 16 vCPUs (AMD EPYC, Intel Xeon).", "HSE06 single point, 6 runs (80 to 82 atoms): 15 to 36 s each on 16 vCPUs (AMD EPYC, Intel Xeon)."]}